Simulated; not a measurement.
{"formula": "Ba2CrH7", "space_group": "C2/c", "property": "orbital make-up of the electronic states", "method": {"name": "r²SCAN, with Löwdin's projections of the states", "program": "our DFT code", "known_error": "In our tests on 61 crystals, our DFT code and VASP agreed within 0.05 eV on a centre and 1 point on a share nine times in ten, but another choice of orbitals often changes a share by 10 to 60% of itself, and typically moves a centre by 0.1 eV, or by 0.3 for an early metal's d and 0.7 for a metal's p."}, "notes": ["Our DFT code projects the states on free atoms' orbitals, made orthogonal by Löwdin's method, and our own script averages over energy, so counts and shares are approximate.", "A shell's centre is the mean energy of the middle 80% of its filled states, over all its element's atoms, and its marks are the means around their 10% and 90% points. Its count includes its share of the bonds, so a formally empty shell has one too.", "Energies are from the valence-band top, and states are counted down to −12 eV, or −17 for Ba 5p and Cr 3d. A shell may have gaps between its marks, so its centre is a mean and needn't be a level. Weight in a distant band can pull a mark far out, and the centre too.", "The shares of the highest filled and the lowest empty state are means over any states that are degenerate with them. Those within 0.3 eV can differ, since a flatter band nearby can outweigh that state.", "The rest of the states lies in shells that aren't named, such as most elements' outer s, or in no orbital, as between the atoms. Most metals' empty p shells aren't projected on, so their neighbours' counts and shares take in part of that weight.", "The empty d shell of Ba is projected on for the shares, and not for the counts.", "The d shell of Ba is wide enough to take in part of the neighbours' states, so its weight in the filled states can be too high.", "These states are calculated without spin–orbit coupling, which would split Ba 5p.", "The remaining notes are on the crystal's structure and ground state.", "r²SCAN can choose the wrong magnetic order, or give one to a crystal that really has none."], "caution": "The crystal's structure or ground state is in some doubt; see the notes after the results.", "values": {"filled_shells": {"Ba 5p": {"electrons_per_atom": 6.0, "centre_eV": -11.45, "lower_mark_eV": -11.7, "upper_mark_eV": -10.9}, "Cr 3d": {"electrons_per_atom": 4.9, "centre_eV": -0.81, "lower_mark_eV": -2.3, "upper_mark_eV": -0.1}, "H 1s": {"electrons_per_atom": 1.5, "centre_eV": -1.56, "lower_mark_eV": -3.7, "upper_mark_eV": -0.5}}, "shares_within_0.3_eV_of_the_valence_band_top_percent": {"Cr 3d": 85, "H 1s": 10, "Ba 5d": 4, "the rest": 1}, "shares_within_0.3_eV_of_the_conduction_band_bottom_percent": {"Cr 3d": 53, "Ba 5d": 37, "H 1s": 5, "the rest": 4}, "shares_of_the_highest_filled_state_percent": {"Cr 3d": 58, "H 1s": 30, "Ba 5d": 10, "the rest": 2}, "shares_of_the_lowest_empty_state_percent": {"Cr 3d": 46, "Ba 5d": 42, "H 1s": 6, "the rest": 6}}, "structure": {"cell": {"a": 14.396, "b": 10.292, "c": 8.572, "beta": 114.04}, "sites": [["Ba", "8f", 0.0945, 0.1663, 0.025], ["Ba", "8f", 0.1435, 0.4279, 0.475], ["Cr", "8f", 0.1738, 0.1466, 0.7002], ["H", "8f", 0.0551, 0.399, 0.1266], ["H", "8f", 0.0825, 0.0476, 0.718], ["H", "8f", 0.1029, 0.151, 0.4809], ["H", "8f", 0.1024, 0.2788, 0.7216], ["H", "8f", 0.2375, 0.0088, 0.6866], ["H", "8f", 0.2368, 0.2548, 0.3259], ["H", "8f", 0.2459, 0.1447, 0.9166]], "relaxed_in": "r²SCAN", "starting_structure": "a guess, made by putting other elements into another crystal's structure, and relaxing or resizing it with learned potentials"}, "ground_state": {"method": "r²SCAN", "program": "our DFT code", "energy_above_hull_meV_per_atom": 0, "magnetic_order": "antiferromagnetic"}, "notes_on_the_results": {"notes": ["The highest energy at which Ba 5p holds most of the states is −11.16 eV, and the next band begins 6.30 eV above that.", "The remaining notes are on the crystal's structure and ground state.", "Without a U, the gap in r²SCAN of a compound with moments on an open d shell can be several times too narrow."]}, "run_times": {"this_property": ["Our DFT code, r²SCAN single point with density of states, 2 runs (80 atoms, 3×3×3 k-mesh, 210-point k-mesh for the density of states, spin-polarised): 3.6 to 6.7 min each on 16 vCPUs.", "Of these, the runs added for the analysis of the shells (methods run: r²SCAN) used 1.8 vCPU-hours.", "Of these, the runs added for the analysis of the band edges (methods run: r²SCAN) used 58 vCPU-minutes.", "A calculation may also rest on runs that weren't added for it."]}}